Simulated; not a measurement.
{"film": "amorphous In–Ga–Zn oxide (In:Ga:Zn = 2:1:3)", "defect": "one H in an oxygen vacancy", "series": "Single H atoms in oxygen vacancies in amorphous In–Ga–Zn oxide (In:Ga:Zn = 2:1:3), from site to site", "method": "Plane-wave PAW DFT in our DFT code, at the one k-point (¼, ¼, ¼) and at the film's own fixed lattice. r²SCAN found the structures, with the middle of a smooth cutoff at 330 eV in the searches and then at 540 eV. HSE06, DD-PBE0 and HISS are single points at those structures, at 510 eV. DD-PBE0 has 1/ε∞ = 0.26 of exact exchange, by the film's calculated ε∞, and HISS is a double range-separated hybrid. An even number of electrons was relaxed without spin, and then tested for a lower magnetic state in r²SCAN, but in the hybrids only at saddles with a narrow gap. \"HSE06, relaxed\" is no single point, but has each structure converged again in HSE06. At each charge DFT relaxed starting structures about the site, and for a full shell that stayed there a learned potential proposed more. The lowest form at the site was taken, which needn't be the lowest in the cell. Where hops were searched, it then settled, step by step, into any lower minimum that it reaches with its electrons kept, either over less than 0.2 eV or, if that minimum is no hop away, by a way no higher than its lowest hop. Values are for the settled form unless they say otherwise. Only forms with the H on metal were searched, and a hydroxyl beside trapped electrons may lie lower. Further electrons count as the defect's if a metal within 4.2 Å of the H has a good share of them, so their trap may be a new bond beside it. Some starts at −1 moved metals or an O by 1 to 3 Å to make room for one, and how fast such a form arises is unknown. The learned potential followed up only the first round of those starts, and only where that gave a new or lower form. A hop moves an O or H by over 1.5 Å to another site, or changes what an H is bonded to. It keeps any trapped electrons at every minimum and saddle on its way, and in r²SCAN has a barrier back of at least 0.15 eV. Its barrier is r²SCAN's highest saddle over the start, with no zero-point energy or correction for images. Where it has several, those within 0.1 eV of that one were tested too, and some lower ones, as where its prefactor is large. Its rate adds the waiting time over any of them that lengthens the wait by a quarter or more in some method. An untested one may still be the slowest. A rate is along that one way, and counts no time in any minimum but the start. A hop's end may fall further. A single hop may be undone, so these aren't the activation energies of diffusion. Climbing-image nudged elastic bands (NEBs) ran towards the likeliest neighbouring minima. A saddle was sought at each hump, and any that converged was relaxed down both sides, until saddles, or NEBs with no hump, joined the two ends, or a few rounds had run. The lowest hops found are given, with each sort of end in turn. Rates are from harmonic transition-state theory with quantum modes and no thermal expansion, times Skodje and Truhlar's tunnelling factor for a parabolic barrier. A prefactor is one saddle's rate divided by exp(−barrier/kT), so it includes the zero-point energy, which the barrier leaves out. Every method's rate has r²SCAN's prefactor, in which any other mode within 15 cm⁻¹ of zero counts as 15. The modes are the whole cell's, at the lower cutoff. Structures and charges are r²SCAN's. In, Ga and Zn count as bonded to O within 2.65, 2.35 and 2.5 Å, and to H within 2.45, 2.2 and 2.25. A bond to O is broken or made if it passes that by 0.15 Å on both sides. Coordinates are in Å from the O, the vacant site, the H or the middle of two H.", "film's_making": "The film is modelled by 7 cubic, periodic and stoichiometric cells of 162 atoms, with no surface and no hydrogen of their own. A learned potential cooled each from a melt, at 10 K/ps from 1,900 to 700 K, at no pressure. 3 more of this film's cells were dropped for beginning to crystallise. r²SCAN relaxed the cells to zero pressure, though a cube keeps a shear stress of about 1 GPa, and aged them: it put a vacancy (neutral, and +2) or a proton at each O, or a hydride beside each metal atom, relaxed, undid that and relaxed again, and kept any form that was over 0.04 eV lower with no O–O or metal–metal bond. A wider search can still find lower ones. A sputtered or ALD film isn't made so, and its structure may differ.", "known_errors": "At 34 sites r²SCAN's search was repeated with twice the effort and another seed. Of their 50 lowest barriers, 37 stayed within 0.05 eV. The rest moved by a median of 24%, and three several-fold, mostly as the defect began in another form. At the full cutoff and with opposite finite differences, 12 hops' r²SCAN prefactors moved by 0.08 of a decade (root mean square; 20%), but the harmonic approximation itself wasn't tested. Converged again in cells eight times as large, in r²SCAN at the lower cutoff, 61 barriers moved by 0.10 eV (root mean square; 12% of their mean), and most where the defect rearranges the film widely. Nine more had saddles whose filled level lay over r²SCAN's conduction edge or within 0.3 eV of it, and at least four of those ionised. Even with their electrons kept at the defect, the nine fell by 25% on average (17% in HSE06 at those structures), and two by over 75%. At the same structures, 31 r²SCAN barriers differed in VASP by 0.05 eV (root mean square; 6%). Against the RPA at the same structures, 36 barriers of defects with H were on average 12% lower in r²SCAN, and 7 to 8% in HSE06 and DD-PBE0, while HISS's scattered by 12%. For 24 of bare vacancies, the root mean square difference was 5% in HSE06 and DD-PBE0, 10% in r²SCAN and 14% in HISS.", "lab_check": "We found no measured barrier or rate that is known to be this defect's, so these values are unchecked. Models of films' anneals and transistors' drift that were built on like calculations have missed their tests against measurements.", "cell": {"atoms": "In24 Ga12 Zn36 O90", "side_Å": 12.71, "film's_density_g/cm³": 6.06}, "site": "cell 5, site 154 (In3Zn), an O that was chosen at random, apart from its cell's others", "charges": [{"charge": "+1", "start": {"vacant_O_site_in_the_perfect_film": {"its_metals_(and_how_many_O_each_has)": "In at 2.10 Å (6 O), In at 2.10 Å (6 O), Zn at 2.17 Å (5 O), In at 2.26 Å (6 O)", "Bader_charge_e": -1.29, "electron's_potential_energy_over_the_mean_at_O_eV": 0.32}, "hydrogen_is": "H on metal", "hydrogen": [{"nearest_O_Å": 2.59, "its_metals": "In at 1.95 Å (5 O), In at 1.98 Å (5 O)", "Bader_charge_e": -0.49}]}, "search": "36 relaxations at neighbouring places, 20 NEBs and 28 saddles", "ionising": "It can give electrons to the conduction band, as it becomes a hydroxyl. In r²SCAN the lowest such way found has its top 1.38 eV over the start. That is only an upper bound, and has no rate, since the band lies well over its true edge at this k-point.", "hops": [{"hop": "H moves among the metals", "saddles_on_the_way": 3, "H_moves_Å": [3.02], "film's_change": {"furthest_move": "Zn by 0.88 Å", "move_over_0.5_Å": "1 Zn", "bonds_broken": "2 Zn–O", "bonds_made": "2 Zn–O"}, "saddle": {"its_unstable_mode_moves_most": "H", "hydrogen": [{"nearest_O_Å": 2.313, "its_metals": "Zn at 1.57 Å (3 O), Zn at 2.23 Å (3 O)", "Bader_charge_e": -0.39}], "atoms_within_3.5_Å_of_the_moving_H_xyz": "H 0.00 0.00 0.00; Zn -1.33 0.30 0.77; Zn 1.17 1.85 0.46; O 1.89 0.28 1.31; O -2.37 -0.08 -1.02; In 1.74 -1.82 0.65; O 2.17 -0.86 -1.18; In 0.82 -0.97 -2.84; O -0.13 0.94 -2.98; O -1.67 1.96 1.82; O -2.63 -0.48 1.99; In -2.29 -2.22 -1.14; Ga -1.96 1.14 -2.52; O 0.30 -2.99 1.79", "imaginary_wavenumber_cm⁻¹": 392}, "end": {"hydrogen_is": "H on metal", "hydrogen": [{"nearest_O_Å": 2.471, "its_metals": "Zn at 1.59 Å (3 O), Zn at 1.86 Å (4 O)", "Bader_charge_e": -0.38}]}, "end_over_the_start_eV": {"r²SCAN": 0.97, "HSE06": 1.03, "DD-PBE0": 1.04, "HISS": 1.13}, "barrier_eV": {"r²SCAN": 1.13, "HSE06": 1.19, "DD-PBE0": 1.2, "HISS": 1.28, "HSE06, relaxed": 1.2}, "barrier's_range_across_methods": {"eV": 0.16, "percent_of_their_mean": 13}, "zero-point_change_eV": 0.0, "other_saddles_that_slow_it": [{"over_r²SCAN's_highest_eV": {"r²SCAN": -0.03, "HSE06": -0.03, "DD-PBE0": -0.03, "HISS": -0.01}, "imaginary_wavenumber_cm⁻¹": 106, "zero-point_change_eV": 0.02, "prefactor_THz": {"100 °C": 1.8, "250 °C": 2.2, "400 °C": 2.5}}], "rates": {"100 °C": {"prefactor_THz": 5.1, "log10_of_the_rate_per_second": {"r²SCAN": -2.8, "HSE06": -3.7, "DD-PBE0": -3.8, "HISS": -5.1, "HSE06, relaxed": -3.8}, "range_in_decades": 2.2, "H's_rate_over_D's": 1.0}, "250 °C": {"prefactor_THz": 5.5, "log10_of_the_rate_per_second": {"r²SCAN": 1.5, "HSE06": 0.9, "DD-PBE0": 0.8, "HISS": -0.1, "HSE06, relaxed": 0.8}, "range_in_decades": 1.6, "H's_rate_over_D's": 1.0}, "400 °C": {"prefactor_THz": 5.7, "log10_of_the_rate_per_second": {"r²SCAN": 3.9, "HSE06": 3.4, "DD-PBE0": 3.4, "HISS": 2.7, "HSE06, relaxed": 3.4}, "range_in_decades": 1.2, "H's_rate_over_D's": 1.1}}, "notes": ["At the end, relaxing in HSE06 led to another structure, with a move of 0.5 Å, so that has no value.", "Its rates, and H's over D's (in r²SCAN), count the other saddle given too, while the barrier and the prefactor beside them are those of r²SCAN's highest alone. A height over it is from single points at both saddles, as the search left them, with spin tested only at a narrow gap. Relaxed HSE06 takes HSE06's."]}, {"hop": "H moves among the metals", "saddles_on_the_way": 1, "H_moves_Å": [3.3], "film's_change": {"furthest_move": "O by 0.46 Å"}, "saddle": {"its_unstable_mode_moves_most": "H", "hydrogen": [{"nearest_O_Å": 2.393, "its_metals": "Zn at 1.66 Å (4 O), Zn at 2.09 Å (5 O)", "Bader_charge_e": -0.44}], "atoms_within_3.5_Å_of_the_moving_H_xyz": "H 0.00 0.00 0.00; Zn 0.33 -1.40 -0.84; Zn -0.45 1.20 1.65; Zn -2.25 0.60 -0.44; O -1.18 2.08 0.14; O 2.29 -0.81 -0.12; O -1.68 -0.88 -1.56; O 0.35 -0.59 2.51; In -1.34 -1.83 1.57; Zn 0.35 2.60 -0.98; O -0.09 -2.87 0.34; In 2.26 -0.11 1.82; O -2.45 -0.03 1.59; O 1.52 1.85 1.74; In -0.52 -0.02 -3.16; O 0.54 -1.91 -2.77; O -0.06 2.00 -2.82", "imaginary_wavenumber_cm⁻¹": 166}, "end": {"hydrogen_is": "H on metal", "hydrogen": [{"nearest_O_Å": 2.383, "its_metals": "Zn at 1.80 Å (4 O), In at 1.93 Å (5 O), Zn at 2.04 Å (5 O)", "Bader_charge_e": -0.45}]}, "end_over_the_start_eV": {"r²SCAN": 1.27, "HSE06": 1.28, "DD-PBE0": 1.29, "HISS": 1.46, "HSE06, relaxed": 1.27}, "barrier_eV": {"r²SCAN": 1.43, "HSE06": 1.42, "DD-PBE0": 1.43, "HISS": 1.5, "HSE06, relaxed": 1.42}, "barrier's_range_across_methods": {"eV": 0.09, "percent_of_their_mean": 6}, "zero-point_change_eV": -0.02, "rates": {"100 °C": {"prefactor_THz": 12.0, "log10_of_the_rate_per_second": {"r²SCAN": -6.3, "HSE06": -6.1, "DD-PBE0": -6.2, "HISS": -7.3, "HSE06, relaxed": -6.1}, "range_in_decades": 1.2, "H's_rate_over_D's": 1.1}, "250 °C": {"prefactor_THz": 12.0, "log10_of_the_rate_per_second": {"r²SCAN": -0.7, "HSE06": -0.6, "DD-PBE0": -0.7, "HISS": -1.4, "HSE06, relaxed": -0.6}, "range_in_decades": 0.8, "H's_rate_over_D's": 1.1}, "400 °C": {"prefactor_THz": 12.0, "log10_of_the_rate_per_second": {"r²SCAN": 2.3, "HSE06": 2.5, "DD-PBE0": 2.4, "HISS": 1.8, "HSE06, relaxed": 2.4}, "range_in_decades": 0.7, "H's_rate_over_D's": 1.1}}, "notes": ["In HISS there is little or no barrier back, so the end wouldn't last."]}, {"hop": "from H on metal to a hydroxyl", "saddles_on_the_way": 2, "H_moves_Å": [1.69], "film's_change": {"furthest_move": "O by 1.91 Å", "move_over_0.5_Å": "2 O and 1 Zn", "bonds_broken": "1 In–O and 2 Zn–O", "bonds_made": "1 In–O and 1 Zn–O"}, "saddle": {"its_unstable_mode_moves_most": "H", "hydrogen": [{"nearest_O_Å": 1.333, "next_O_Å": 2.81, "between_those_O_Å": 3.45, "nearest_O's_metals": "In at 2.13 Å (4 O), Zn at 2.16 Å (4 O), In at 2.21 Å (5 O), Zn at 2.48 Å (4 O)", "its_metals": "Zn at 2.21 Å (4 O), In at 2.28 Å (5 O), In at 2.28 Å (5 O)", "Bader_charge_e": -0.02}], "atoms_within_3.5_Å_of_the_moving_H_xyz": "H 0.00 0.00 0.00; O 0.67 -0.67 0.94; Zn -0.83 -2.03 0.19; In 2.23 0.37 -0.23; In -1.41 -0.06 -1.78; Zn -0.59 2.37 0.10; O -2.59 -1.09 -0.10; O 1.40 2.42 0.34; O -0.57 -2.19 -1.72; O -2.00 1.67 1.27; O -1.52 2.15 -1.70; O 2.63 -1.56 -0.91; In 1.20 -0.29 2.97; Zn 1.34 -2.19 -2.26; Zn 2.10 -2.65 0.56; Zn -1.43 1.16 2.96", "imaginary_wavenumber_cm⁻¹": 1443}, "end": {"hydrogen_is": "a hydroxyl", "hydrogen": [{"nearest_O_Å": 0.983, "next_O_Å": 1.83, "between_those_O_Å": 2.77, "nearest_O's_metals": "Zn at 2.15 Å (4 O), In at 2.23 Å (5 O), In at 2.26 Å (6 O)", "Bader_charge_e": 0.58}], "trapped_electrons": {"of_the_highest_filled_level": "In with 3 O has 24% (and gains 0.81 e), Zn with 3 O has 10% (and gains 0.19 e)", "closest_of_those_metals": "In–Zn at 2.81 Å, against 3.51 in the perfect film"}}, "end_over_the_start_eV": {"r²SCAN": -0.27, "HSE06": -0.35, "DD-PBE0": -0.34, "HISS": -0.24, "HSE06, relaxed": -0.34}, "barrier_eV": {"r²SCAN": 1.5, "HSE06": 1.6, "DD-PBE0": 1.65, "HISS": 1.99, "HSE06, relaxed": 1.61}, "barrier's_range_across_methods": {"eV": 0.49, "percent_of_their_mean": 29}, "zero-point_change_eV": -0.1, "rates": {"100 °C": {"prefactor_THz": 14000.0, "log10_of_the_rate_per_second": {"r²SCAN": -4.1, "HSE06": -5.5, "DD-PBE0": -6.2, "HISS": -10.7, "HSE06, relaxed": -5.5}, "range_in_decades": 6.6, "H's_rate_over_D's": 6.4}, "250 °C": {"prefactor_THz": 2500.0, "log10_of_the_rate_per_second": {"r²SCAN": 1.0, "HSE06": 0.0, "DD-PBE0": -0.5, "HISS": -3.7, "HSE06, relaxed": -0.1}, "range_in_decades": 4.7, "H's_rate_over_D's": 2.4}, "400 °C": {"prefactor_THz": 1500.0, "log10_of_the_rate_per_second": {"r²SCAN": 4.0, "HSE06": 3.2, "DD-PBE0": 2.8, "HISS": 0.3, "HSE06, relaxed": 3.2}, "range_in_decades": 3.7, "H's_rate_over_D's": 1.9}}, "notes": ["Its prefactor is unusually large, as the modes are much softer at the saddle. The harmonic rate may be too high, or another of its saddles may limit it."]}]}], "note_on_the_runs": "A run of rough relaxations has up to four, with the time of all and the steps of the longest.", "run_times": ["rough r²SCAN relaxations of a search, in our DFT code, 9 runs (162 atoms): 185 to 318 s each on 8 vCPUs (AMD EPYC).", "rough r²SCAN bands, with their saddles and descents, in our DFT code, 20 runs (162 atoms): 320 to 1,581 s each on 8 vCPUs (AMD EPYC, Intel Xeon).", "r²SCAN saddle search and single point, in our DFT code, 4 runs (162 atoms): 167 to 704 s each on 8 vCPUs (AMD EPYC, Intel Xeon).", "single points in HSE06, DD-PBE0, HISS, with the search for lower states, in our DFT code, 6 runs (162 atoms): 40 to 102 s each on one H100.", "HSE06 saddle search and single point, in our DFT code, 3 runs (162 atoms): 31 to 41 s each on one H100.", "r²SCAN relaxation and single point, in our DFT code, 3 runs (162 atoms): 127 to 522 s each on 8 vCPUs (AMD EPYC, Intel Xeon).", "HSE06 relaxation and single point, in our DFT code, 3 runs (162 atoms): 22 to 28 s each on one H100.", "the whole cell's rough r²SCAN force constants, by finite differences, in our DFT code, 5 runs (162 atoms): 180 to 218 s each on one H100.", "single points in r²SCAN, HSE06, DD-PBE0, HISS, with the search for lower states, in our DFT code, 2 runs (162 atoms): 41 to 49 s each on one H100."]}